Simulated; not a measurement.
{"property": "wetting of a surface by a metal: the energies of its first pseudomorphic layers", "metal": "Re", "substrate": "V(110)", "series": ["Whole layers on V(110), by the metal", "Whole layers of Re, by the substrate"], "slab": "The slab was cut from the bulk crystal, and its lowest 2 atoms are held. Its cell has 8 atoms.", "method": "Plane-wave PAW DFT, with a dipole correction, a 18×16 k-mesh and 0.15 eV of Gaussian smearing, from which the energies are extrapolated to none. r²SCAN+rVV10 (cutoff 450 eV) chose the structures. PBEsol (420 eV), rev-vdW-DF2 (420 eV) and RPBE (420 eV) relaxed those again wherever they give a value, with no wider search. Each of these has its own lattice constant. In the DFT code each final energy had a search for lower electronic states with collinear spins, which doesn't try every magnetic order. There is no spin–orbit, zero-point or thermal term, and no vibrations were calculated. The free atom is in each method's lowest state, which needn't be the real atom's.", "search": "Each layer has one atom in the face's smallest cell. It was relaxed from each deep hollow of the best stack so far. Each method then relaxed the best again from a shifted start with no symmetry, while the other places may be saddles. The buried layer began as the first, with its atom and the substrate's top one swapped. The face's smallest cell allows nothing with a longer period, such as a slightly denser or looser layer, a dislocation, a ripple, or an alloy or antiferromagnetic order within a layer, any of which could lie lower. The clean face is unreconstructed too, which favours wetting where the real one reconstructs.", "definitions": "A layer's energy is the best stack's with it less the best without it, for each atom, over the unstrained bulk metal. If the first is negative, a whole layer is lower than large islands on this bare surface, so the metal wets it in equilibrium. If it's positive, this pseudomorphic layer alone doesn't wet.", "known_errors": "This method missed our own mark against measurements. In r²SCAN+rVV10 the first layer's sign gave the observed growth in 29 of 35 pairs, and wrongly said 'wets' in 1 and 'does not wet' in 5, while guessing that metals alone are wetted gets 29. Most of the latter misses are cobalt's. Real growth needn't be in equilibrium, and no nitride or carbide was among those pairs. On twelve of their own faces, metals' layers, which should be zero, were within 0.04 eV of it (about 1% of their cohesive energies). The smallest cell can hold a layer that isn't stable. Growing a stack layer by layer can miss a lower one. ", "doubts": ["Some of these results are doubtful; see the notes after them."], "layers'_energies_over_the_bulk_metal_eV": {"layer 1": {"r²SCAN+rVV10": -0.29, "PBEsol": -0.19, "rev-vdW-DF2": -0.2, "RPBE": -0.26}, "layer 2": {"r²SCAN+rVV10": 0.5, "PBEsol": 0.53, "rev-vdW-DF2": 0.52, "RPBE": 0.48}, "layer 3": {"r²SCAN+rVV10": 0.28, "PBEsol": 0.32, "rev-vdW-DF2": 0.32, "RPBE": 0.25}}, "agreement_on_the_sign": {"layer 1": "all 4 methods agree", "layer 2": "all 4 methods agree", "layer 3": "all 4 methods agree"}, "first_layer's_change_of_the_surface_energy_J_per_m2": {"r²SCAN+rVV10": -0.75, "PBEsol": -0.49, "rev-vdW-DF2": -0.5, "RPBE": -0.64}, "first_layer's_binding_against_free_atoms_eV": {"r²SCAN+rVV10": 8.25, "PBEsol": 8.98, "rev-vdW-DF2": 8.28, "RPBE": 7.3}, "first_layer_buried_under_the_substrate's_top_layer_over_lying_on_it_eV": {"r²SCAN+rVV10": -0.19, "PBEsol": -0.15, "rev-vdW-DF2": -0.14, "RPBE": -0.14}, "free_atom's_unpaired_electrons": {"r²SCAN+rVV10": 5.0, "PBEsol": 5.0, "rev-vdW-DF2": 5.0, "RPBE": 5.0}, "bulk_metal_cohesive_energy_eV": {"r²SCAN+rVV10": 7.96, "PBEsol": 8.79, "rev-vdW-DF2": 8.08, "RPBE": 7.04}, "in_r²SCAN+rVV10": {"surface_cell_ang": [[2.577, 0.0], [1.718, 2.429]], "bulk_metal": "hcp, with a = 2.752 Å and c = 4.453 Å", "principal_strains_of_the_layers_percent": {"against its own hcp (0001)": [8.1, -11.7], "against bcc (110) at the same volume per atom": [-3.4, -3.4]}, "clean_slab": {"work_function_eV": 4.67}, "with 1 layer": {"neighbours_beneath_from_the_first_layer_up": ["2 V at 2.53 Å and 2 V at 2.93 Å, and straight above V at a depth of 4.16 Å"], "bader_charges_from_the_first_layer_up_e": [-0.45], "Hirshfeld_moments_from_the_first_layer_up_muB": [0.0], "top_layer's_d_band_centre_within_-10_to_8_eV_of_the_Fermi_level_eV": -0.97, "work_function_eV": 4.86, "atoms_ang": ["V 0.000 0.000 2.000", "V 0.859 1.215 4.104", "V 0.000 0.000 6.198", "V 0.860 1.218 8.296", "V 0.004 0.008 10.409", "V 0.862 1.221 12.520", "V 0.000 0.002 14.597", "V 0.857 1.213 16.717", "Re 1.716 2.428 18.762"]}, "with 2 layers": {"neighbours_beneath_from_the_first_layer_up": ["2 V at 2.60 Å and 2 V at 3.00 Å, and straight above V at a depth of 4.20 Å", "2 Re at 2.67 Å, 1 Re at 3.05 Å and 1 Re at 3.06 Å, and straight above V at a depth of 4.35 Å"], "bader_charges_from_the_first_layer_up_e": [-0.34, -0.06], "Hirshfeld_moments_from_the_first_layer_up_muB": [0.0, 0.0], "top_layer's_d_band_centre_within_-10_to_8_eV_of_the_Fermi_level_eV": -1.2, "work_function_eV": 5.54, "atoms_ang": ["V 0.000 0.000 2.000", "V 0.859 1.215 4.104", "V -0.001 -0.003 6.198", "V 0.856 1.208 8.304", "V -0.003 -0.009 10.412", "V 0.856 1.203 12.516", "V -0.001 -0.012 14.617", "V 0.860 1.204 16.688", "Re 1.721 2.419 18.822", "Re 2.580 3.633 21.036"]}, "with 3 layers": {"neighbours_beneath_from_the_first_layer_up": ["2 V at 2.59 Å, 1 V at 2.98 Å and 1 V at 3.00 Å, and straight above V at a depth of 4.21 Å", "2 Re at 2.73 Å, 1 Re at 3.04 Å and 1 Re at 3.18 Å, and straight above V at a depth of 4.41 Å", "1 Re at 2.64 Å and 2 Re at 2.73 Å"], "bader_charges_from_the_first_layer_up_e": [-0.42, 0.06, -0.06], "Hirshfeld_moments_from_the_first_layer_up_muB": [0.0, 0.0, 0.0], "top_layer's_d_band_centre_within_-10_to_8_eV_of_the_Fermi_level_eV": -1.04, "work_function_eV": 5.36, "atoms_ang": ["V 0.000 0.000 2.000", "V 0.859 1.215 4.104", "V 0.002 0.002 6.198", "V 0.864 1.219 8.299", "V 0.008 0.009 10.405", "V 0.868 1.227 12.520", "V 0.014 0.011 14.605", "V 0.875 1.224 16.691", "Re 1.725 2.443 18.815", "Re 2.500 3.717 21.098", "Re 3.881 4.563 23.297"]}, "with the buried layer": {"top_atoms_ang": ["V 0.859 1.214 12.511", "V 0.000 -0.001 14.595", "Re 0.858 1.214 16.743", "V 1.717 2.428 18.834"]}}, "notes_on_the_results": {"doubts": ["The program questioned the state or energy of the clean slab in r²SCAN+rVV10 (unconfirmed_state).", "The clean slab is magnetic in r²SCAN+rVV10, which may be an artefact, and the energies there include whatever of that magnetism the metal quenches."]}, "run_times": ["r²SCAN+rVV10 relaxation of a bulk metal in the DFT code, 2 runs (1 to 2 atoms): 10 to 15 s each on 8 vCPUs (AMD EPYC).", "r²SCAN+rVV10 relaxation of a clean slab (8 atoms): 446 s on 16 vCPUs (AMD EPYC).", "r²SCAN+rVV10 relaxation of whole layers, with the search for lower states, in the DFT code, 8 runs (9 to 11 atoms): 937 to 1,249 s each on 8 vCPUs (AMD EPYC).", "r²SCAN+rVV10 relaxation of whole layers from a shifted start, with no symmetry, in the DFT code, 4 runs (9 to 11 atoms): 152 to 900 s each on 8 vCPUs (AMD EPYC).", "PBEsol relaxation of a bulk metal in the DFT code, 2 runs (1 to 2 atoms): 9 to 11 s each on 8 vCPUs (AMD EPYC).", "PBEsol relaxation of a clean slab (8 atoms): 26 s on 16 vCPUs (AMD EPYC).", "PBEsol relaxation of whole layers, with the search for lower states, in the DFT code, 4 runs (9 to 11 atoms): 151 to 304 s each on 8 vCPUs (AMD EPYC).", "PBEsol relaxation of whole layers from a shifted start, with no symmetry, in the DFT code, 4 runs (9 to 11 atoms): 68 to 223 s each on 8 vCPUs (AMD EPYC).", "rev-vdW-DF2 relaxation of a bulk metal in the DFT code, 2 runs (1 to 2 atoms): 11 s each on 8 vCPUs (AMD EPYC).", "rev-vdW-DF2 relaxation of a clean slab (8 atoms): 33 s on 16 vCPUs (AMD EPYC).", "rev-vdW-DF2 relaxation of whole layers, with the search for lower states, in the DFT code, 4 runs (9 to 11 atoms): 154 to 468 s each on 8 vCPUs (AMD EPYC).", "rev-vdW-DF2 relaxation of whole layers from a shifted start, with no symmetry, in the DFT code, 4 runs (9 to 11 atoms): 60 to 106 s each on 8 vCPUs (AMD EPYC).", "RPBE relaxation of a bulk metal in the DFT code, 2 runs (1 to 2 atoms): 8 to 10 s each on 8 vCPUs (AMD EPYC).", "RPBE relaxation of a clean slab (8 atoms): 33 s on 16 vCPUs (AMD EPYC).", "RPBE relaxation of whole layers, with the search for lower states, in the DFT code, 4 runs (9 to 11 atoms): 165 to 379 s each on 8 vCPUs (AMD EPYC).", "RPBE relaxation of whole layers from a shifted start, with no symmetry, in the DFT code, 4 runs (9 to 11 atoms): 75 to 137 s each on 8 vCPUs (AMD EPYC).", "r²SCAN+rVV10 single point of a clean slab, with the search for lower states, in the DFT code (8 atoms): 440 s on 16 vCPUs (AMD EPYC).", "r²SCAN+rVV10 states of a free atom in the DFT code (1 atoms): 34 s on 8 vCPUs (AMD EPYC).", "PBEsol single point of a clean slab, with the search for lower states, in the DFT code (8 atoms): 38 s on 16 vCPUs (AMD EPYC).", "PBEsol states of a free atom in the DFT code (1 atoms): 11 s on 8 vCPUs (AMD EPYC).", "rev-vdW-DF2 single point of a clean slab, with the search for lower states, in the DFT code (8 atoms): 41 s on 16 vCPUs (AMD EPYC).", "rev-vdW-DF2 states of a free atom in the DFT code (1 atoms): 17 s on 8 vCPUs (AMD EPYC).", "RPBE single point of a clean slab, with the search for lower states, in the DFT code (8 atoms): 55 s on 16 vCPUs (AMD EPYC).", "RPBE states of a free atom in the DFT code (1 atoms): 10 s on 8 vCPUs (AMD EPYC)."]}